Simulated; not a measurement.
{"series": "Diffusion of P in place of Al, with one Al vacancy, along grain boundaries of CuAl2 (θ phase)", "what_changes": "the boundary", "about": "These values are gathered from the members' own records, and the series may have further members that aren't given here. A pair of members is compared in the methods that have both. The methods disagree on it if two put it in opposite orders, each by more than any stated margin, and it's otherwise too close to tell if one is within that margin. Signs are counted likewise. A percentage is null where the mean size is within the margin. Agreement between methods doesn't show that they're right.", "quantities": [{"quantity": "migration barrier in the easiest direction, in eV", "methods_and_checks": ["r²SCAN forms and saddles in the DFT code, from a learned potential's search, with the other methods as single points on those structures, scaled to their own lattices. They're at 0 K, with one defect in a small periodic cell. Each migration barrier counts from the lowest state in its own cell, so a boundary that binds the mover can have a higher one than the crystal and still carry more. A migration barrier leaves out the cost of forming the defect. Antisites weren't sought beside a guest, while one of the host's own defects stands for any small group that was found with that atom less or more. Too few measurements could be compared to pass or fail our migration barriers in conducting compounds. The mean error of r²SCAN was 1.56 eV for 3 loosely measured activation energies of guests in films of TiN (205% of their size, with all of ours too high). Such measurements disagree widely, and a film may have open gaps between its grains."], "members": [{"member": "(101)[010] symmetric tilt boundary", "r²SCAN": 0.9, "PBEsol": 1.15, "RPBE": 0.88}, {"member": "(112)[1-10] symmetric tilt boundary", "note": "For P in place of Al, with one Al vacancy, at the boundary: its route along [1-10] passes a form with an atom on another element's site, and such routes weren't sought systematically. At the boundary a lone Al vacancy's lowest form has antisites in r²SCAN. Those weren't sought systematically beside the guest, so the pair may be only metastable, and its values don't compare with that vacancy's.", "r²SCAN": 1.17, "PBEsol": 1.12, "RPBE": 1.04}, {"member": "Σ5 (310)[001] symmetric tilt boundary", "r²SCAN": 1.63, "PBEsol": 1.46, "RPBE": 1.38}, {"member": "(211) twin boundary", "note": "At the boundary a lone Al vacancy's lowest form has antisites in r²SCAN. Those weren't sought systematically beside the guest, so the pair may be only metastable, and its values don't compare with that vacancy's.", "r²SCAN": 1.01, "PBEsol": 1.09, "RPBE": 0.91}], "agreement": {"margin": 0.05, "all methods": {"on_each_member's_sign": {"agree": 4, "disagree": 0}, "on_each_pair's_order": {"agree": 3, "disagree": 1, "too_close_to_tell": 2}}, "PBEsol against r²SCAN": {"on_each_member's_sign": {"agree": 4, "disagree": 0}, "on_each_pair's_order": {"agree": 3, "disagree": 1, "too_close_to_tell": 2}, "mean_difference": 0.0275, "mean_absolute_difference_as_percent_of_the_mean_size": 11.7, "mean_absolute_difference_in_changes_between_members_as_percent_of_their_mean_size": 59.1}, "RPBE against r²SCAN": {"on_each_member's_sign": {"agree": 4, "disagree": 0}, "on_each_pair's_order": {"agree": 5, "disagree": 0, "too_close_to_tell": 1}, "mean_difference": -0.125, "mean_absolute_difference_as_percent_of_the_mean_size": 10.6, "mean_absolute_difference_in_changes_between_members_as_percent_of_their_mean_size": 30.6}}}, {"quantity": "segregation energy of the lowest state, in eV (negative where it's bound)", "methods_and_checks": ["r²SCAN forms and saddles in the DFT code, from a learned potential's search, with the other methods as single points on those structures, scaled to their own lattices. They're at 0 K, with one defect in a small periodic cell. Each migration barrier counts from the lowest state in its own cell, so a boundary that binds the mover can have a higher one than the crystal and still carry more. A migration barrier leaves out the cost of forming the defect. Antisites weren't sought beside a guest, while one of the host's own defects stands for any small group that was found with that atom less or more. Too few measurements could be compared to pass or fail our migration barriers in conducting compounds. The mean error of r²SCAN was 1.56 eV for 3 loosely measured activation energies of guests in films of TiN (205% of their size, with all of ours too high). Such measurements disagree widely, and a film may have open gaps between its grains. "], "members": [{"member": "(101)[010] symmetric tilt boundary", "r²SCAN": -0.5, "PBEsol": -0.52, "RPBE": -0.48}, {"member": "(112)[1-10] symmetric tilt boundary", "note": "For P in place of Al, with one Al vacancy, at the boundary: its route along [1-10] passes a form with an atom on another element's site, and such routes weren't sought systematically. At the boundary a lone Al vacancy's lowest form has antisites in r²SCAN. Those weren't sought systematically beside the guest, so the pair may be only metastable, and its values don't compare with that vacancy's.", "r²SCAN": -0.94, "PBEsol": -1.04, "RPBE": -0.88}, {"member": "Σ5 (310)[001] symmetric tilt boundary", "r²SCAN": -1.39, "PBEsol": -1.36, "RPBE": -1.26}, {"member": "(211) twin boundary", "note": "At the boundary a lone Al vacancy's lowest form has antisites in r²SCAN. Those weren't sought systematically beside the guest, so the pair may be only metastable, and its values don't compare with that vacancy's.", "r²SCAN": -0.65, "PBEsol": -0.68, "RPBE": -0.6}], "agreement": {"margin": 0.05, "all methods": {"on_each_member's_sign": {"agree": 4, "disagree": 0}, "on_each_pair's_order": {"agree": 6, "disagree": 0}}, "PBEsol against r²SCAN": {"on_each_member's_sign": {"agree": 4, "disagree": 0}, "on_each_pair's_order": {"agree": 6, "disagree": 0}, "mean_difference": -0.03, "mean_absolute_difference_as_percent_of_the_mean_size": 5.2, "mean_absolute_difference_in_changes_between_members_as_percent_of_their_mean_size": 13.5}, "RPBE against r²SCAN": {"on_each_member's_sign": {"agree": 4, "disagree": 0}, "on_each_pair's_order": {"agree": 6, "disagree": 0}, "mean_difference": 0.065, "mean_absolute_difference_as_percent_of_the_mean_size": 7.5, "mean_absolute_difference_in_changes_between_members_as_percent_of_their_mean_size": 11.5}}}, {"quantity": "migration barrier in the easiest direction less the perfect crystal's, in eV", "methods_and_checks": ["r²SCAN forms and saddles in the DFT code, from a learned potential's search, with the other methods as single points on those structures, scaled to their own lattices. They're at 0 K, with one defect in a small periodic cell. Each migration barrier counts from the lowest state in its own cell, so a boundary that binds the mover can have a higher one than the crystal and still carry more. A migration barrier leaves out the cost of forming the defect. Antisites weren't sought beside a guest, while one of the host's own defects stands for any small group that was found with that atom less or more. Too few measurements could be compared to pass or fail our migration barriers in conducting compounds. The mean error of r²SCAN was 1.56 eV for 3 loosely measured activation energies of guests in films of TiN (205% of their size, with all of ours too high). Such measurements disagree widely, and a film may have open gaps between its grains."], "members": [{"member": "(101)[010] symmetric tilt boundary", "r²SCAN": -0.01, "PBEsol": 0.33, "RPBE": 0.07}, {"member": "(112)[1-10] symmetric tilt boundary", "note": "For P in place of Al, with one Al vacancy, at the boundary: its route along [1-10] passes a form with an atom on another element's site, and such routes weren't sought systematically. At the boundary a lone Al vacancy's lowest form has antisites in r²SCAN. Those weren't sought systematically beside the guest, so the pair may be only metastable, and its values don't compare with that vacancy's.", "r²SCAN": 0.25, "PBEsol": 0.29, "RPBE": 0.23}, {"member": "Σ5 (310)[001] symmetric tilt boundary", "r²SCAN": 0.71, "PBEsol": 0.63, "RPBE": 0.57}, {"member": "(211) twin boundary", "note": "At the boundary a lone Al vacancy's lowest form has antisites in r²SCAN. Those weren't sought systematically beside the guest, so the pair may be only metastable, and its values don't compare with that vacancy's.", "r²SCAN": 0.1, "PBEsol": 0.26, "RPBE": 0.1}], "agreement": {"margin": 0.05, "all methods": {"on_each_member's_sign": {"agree": 3, "disagree": 0, "too_close_to_tell": 1}, "on_each_pair's_order": {"agree": 3, "disagree": 1, "too_close_to_tell": 2}}, "PBEsol against r²SCAN": {"on_each_member's_sign": {"agree": 3, "disagree": 0, "too_close_to_tell": 1}, "on_each_pair's_order": {"agree": 3, "disagree": 1, "too_close_to_tell": 2}, "mean_difference": 0.115, "mean_absolute_difference_as_percent_of_the_mean_size": 57.9, "mean_absolute_difference_in_changes_between_members_as_percent_of_their_mean_size": 59.7}, "RPBE against r²SCAN": {"on_each_member's_sign": {"agree": 3, "disagree": 0, "too_close_to_tell": 1}, "on_each_pair's_order": {"agree": 5, "disagree": 0, "too_close_to_tell": 1}, "mean_difference": -0.02, "mean_absolute_difference_as_percent_of_the_mean_size": 22.4, "mean_absolute_difference_in_changes_between_members_as_percent_of_their_mean_size": 29.4}}}, {"quantity": "activation energy of that mover's dilute flux in the easiest direction less the perfect crystal's, in eV (with the segregation energy counted)", "methods_and_checks": ["r²SCAN forms and saddles in the DFT code, from a learned potential's search, with the other methods as single points on those structures, scaled to their own lattices. They're at 0 K, with one defect in a small periodic cell. Each migration barrier counts from the lowest state in its own cell, so a boundary that binds the mover can have a higher one than the crystal and still carry more. A migration barrier leaves out the cost of forming the defect. Antisites weren't sought beside a guest, while one of the host's own defects stands for any small group that was found with that atom less or more. Too few measurements could be compared to pass or fail our migration barriers in conducting compounds. The mean error of r²SCAN was 1.56 eV for 3 loosely measured activation energies of guests in films of TiN (205% of their size, with all of ours too high). Such measurements disagree widely, and a film may have open gaps between its grains. "], "members": [{"member": "(101)[010] symmetric tilt boundary", "r²SCAN": -0.51, "PBEsol": -0.19, "RPBE": -0.41}, {"member": "(112)[1-10] symmetric tilt boundary", "note": "For P in place of Al, with one Al vacancy, at the boundary: its route along [1-10] passes a form with an atom on another element's site, and such routes weren't sought systematically. At the boundary a lone Al vacancy's lowest form has antisites in r²SCAN. Those weren't sought systematically beside the guest, so the pair may be only metastable, and its values don't compare with that vacancy's.", "r²SCAN": -0.69, "PBEsol": -0.75, "RPBE": -0.64}, {"member": "Σ5 (310)[001] symmetric tilt boundary", "r²SCAN": -0.68, "PBEsol": -0.73, "RPBE": -0.69}, {"member": "(211) twin boundary", "note": "At the boundary a lone Al vacancy's lowest form has antisites in r²SCAN. Those weren't sought systematically beside the guest, so the pair may be only metastable, and its values don't compare with that vacancy's.", "r²SCAN": -0.56, "PBEsol": -0.41, "RPBE": -0.5}], "agreement": {"margin": 0.05, "all methods": {"on_each_member's_sign": {"agree": 4, "disagree": 0}, "on_each_pair's_order": {"agree": 4, "disagree": 0, "too_close_to_tell": 2}}, "PBEsol against r²SCAN": {"on_each_member's_sign": {"agree": 4, "disagree": 0}, "on_each_pair's_order": {"agree": 4, "disagree": 0, "too_close_to_tell": 2}, "mean_difference": 0.09, "mean_absolute_difference_as_percent_of_the_mean_size": 23.8, "mean_absolute_difference_in_changes_between_members_as_percent_of_their_mean_size": 203.0}, "RPBE against r²SCAN": {"on_each_member's_sign": {"agree": 4, "disagree": 0}, "on_each_pair's_order": {"agree": 4, "disagree": 0, "too_close_to_tell": 2}, "mean_difference": 0.05, "mean_absolute_difference_as_percent_of_the_mean_size": 9.0, "mean_absolute_difference_in_changes_between_members_as_percent_of_their_mean_size": 51.5}}}]}